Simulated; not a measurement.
{"property": "local vibrational modes of a defect", "host": "bixbyite Y₂O₃", "formula": "Y2O3", "defect": "Si on a site of Y paired with an interstitial O", "symbol": "Si_Y–O_i", "charge": "+1", "space_group_of_the_host": "Ia-3", "series": ["Local modes of an interstitial O paired with another defect, in bixbyite Y₂O₃", "Local modes of Si_Y–O_i in bixbyite Y₂O₃, by charge", "Local modes of Si_Y–O_i(+1) across hosts"], "method": "Every value is calculated by DFT, and not measured, in the plane-wave PAW program VASP 6.6.1, and is in the meta-GGA r²SCAN unless it's under another method's name. The cell has 80 sites, on the lattice of r²SCAN in our DFT code, with one mean-value k-point, a cutoff of 500 eV and the PAW files O_GW_new, Si and Y_sv. Its charge has a uniform background, and its forces no correction for that. Each run began with a rough one in PBEsol, from neutral atoms, whose mismatch in charge can set off a BRMIX warning there. The form and spin that it starts from were the lowest at this charge in HSE06, in a search of many sites, shapes and spins in our DFT code, on an earlier build, in which this charge is stable for some Fermi levels. That leaves out states whose carrier spreads into the host's bands. Such a search misses a lower form in about 4% of cases. r²SCAN relaxed that start, and moved each light atom (Si#2 and O#1) by ±0.02 Å along three axes. The other force constants began as the perfect supercell's in r²SCAN, with guessed springs for new bonds. Those that a local mode needs were then calculated, by further moves along it, until at least 95% of it lay along calculated moves. That analysis is by our own code. To compare methods, the screened hybrid HSE06 and the GGAs PBEsol and RPBE were each set to relax the defect in that cell, and to move it there along the highest of those modes, up to three (only the highest of a degenerate set), allowing for a small change in their shape. All keep that one lattice. Each method's own would change its values. There is no dispersion term, spin–orbit coupling, temperature or zero-point expansion of the lattice.", "lab_check": "For modes of heavier atoms, r²SCAN passed a check against 45 measured lines in semiconductors, with none in an oxide. It found no mode for one. Its harmonic values of the rest were 2.0% off on average and 9% at worst, and its changes between defects in one host were 8% off, with the right sign in 269 of the 270 that were over 3%. HSE06 was about 2% off, and PBEsol and RPBE 3 to 4% too low. Over both H and heavier atoms, 45 isotope shifts were 4.6% off. Most of the measured lines were read in abstracts, reviews and tables, and no mode in a gap of the host's bands was among them.", "known_error": "In 95 defects in oxides, nitrides and other crystals with wide gaps, a cell of about twice this size changed local modes by 0.5% on average and 2.6% at most, but for one that relaxed otherwise. A 2×2×2 k-mesh changed those of about 120 defects by 0.2% on average and 3% at most. Harder PAW files at 950 eV changed 115 defects' modes by 0.5% on average and 7% at most. Moving every atom changed three defects' by at most 0.2%. A mode near a band's edge can count as local in one cell and not in another, and one can be missed if it's weakly localised, above all in a gap, or if it lies mostly on a displaced neighbour. Under 1,000 cm⁻¹ HSE06's values, which come from its forces, are now and then rough. ", "definitions": "A local mode here lies outside the perfect crystal's phonon bands (over 1% above their top, or in a gap and 2.5% clear of them), and has at least 30% of its kinetic energy on the light atoms and their neighbours. The defect's other atoms may have modes of their own, which are given apart, and only where they were calculated and lie over 2% above the bands. The point group is that of the atoms within about 3 Å of the defect, to 0.05 Å. Modes that it makes degenerate are given as one, at their mean, since the cell's shape and its k-points can split them, and can lower the point group too. Wavenumbers are harmonic unless they're called anharmonic, and are for each element's commonest isotope. Whether a mode shows in infrared absorption or Raman scattering isn't calculated. A light atom's force constants and own wavenumbers are with every other atom held, along its three principal axes, and aren't lines of a spectrum. Its quartiles are those of the wavenumbers among which its kinetic energy along that axis is shared once all atoms move. Inside the host's bands these are rough, since they rest mostly on the perfect crystal's force constants, and are no sharp lines. A small v is a vacancy.", "structure_in_r²SCAN": {"shape": "One O lies between the sites, with 1 O at 1.47 Å, 1 Si at 1.75 Å and 2 Y at 2.62 to 2.82 Å. One Si lies 0.61 Å from a 6-fold site of Y, with 4 O at 1.65 to 1.75 Å. Those two atoms are 1.75 Å apart.", "point_group": "C1", "atoms_Å": {"O#1": "0.000 0.000 0.000", "Si#2": "-0.455 -1.413 0.923", "O#3": "1.026 0.056 -1.050", "O#4": "-1.358 -2.271 -0.152", "O#5": "0.511 -2.330 1.888", "O#6": "-1.431 -0.470 1.863", "Y#7": "-0.297 1.762 -1.911", "Y#8": "2.425 1.367 0.443", "O#9": "1.520 -2.901 -0.728", "O#10": "1.579 0.466 2.232"}, "largest_force_left_eV/Å": 0.005}, "electrons_in_r²SCAN": {"net_spin_μB": 0, "least_gap_within_one_spin_at_the_k_point_eV": 4.27, "energies_of_other_net_spins_above_it_unrelaxed_eV": {"2 μB": 3.64}}, "top_of_the_host's_phonon_bands_in_r²SCAN": "619 cm⁻¹, from the force constants of a perfect cell of 160 sites. Those lack the long-range field of the longest longitudinal optical waves, which may lie higher, or in a gap. Without that field a gap among the optical bands can also close, and a mode in it then isn't listed.", "local_modes": [{"r²SCAN_wavenumber_cm⁻¹": 946, "degeneracy": 1, "lies": "53% above the host's phonon bands", "motion": "It mainly stretches O#3–O#1.", "shares_of_its_kinetic_energy": {"O#1": 0.49, "O#3": 0.37, "Si#2": 0.08, "O#6": 0.04}, "moves_for_a_longest_of_1": {"O#1": "-0.64 -0.28 0.71", "Si#2": "-0.10 0.29 -0.05", "O#3": "0.64 -0.06 -0.58", "O#5": "0.11 -0.11 0.10", "O#6": "0.18 -0.14 -0.18"}, "changes_of_bonds_with_those_moves": {"Si#2–O#5": 0.43, "Si#2–O#6": -0.49, "O#1–Si#2": -1.01, "O#1–O#3": 1.83, "O#1–Y#7": 0.64, "O#1–Y#8": 0.58}, "direction_of_O#1's_move": "17° from a ⟨110⟩ direction", "isotopes_in_r²SCAN": [{"change": "³⁰Si in place of ²⁸Si at Si#2", "wavenumber_cm⁻¹": 944, "shift_cm⁻¹": -2.4}, {"change": "¹⁸O in place of ¹⁶O at O#1", "wavenumber_cm⁻¹": 922, "shift_cm⁻¹": -24.7}, {"change": "¹⁸O in place of ¹⁶O at O#3", "wavenumber_cm⁻¹": 928, "shift_cm⁻¹": -18.2}], "by_method_cm⁻¹": {"r²SCAN": 946, "HSE06": 1041, "PBEsol": 923, "RPBE": 900}, "methods'_range_as_%_of_their_mean": 14.8}, {"r²SCAN_wavenumber_cm⁻¹": 884, "degeneracy": 1, "lies": "43% above the host's phonon bands", "motion": "It mainly stretches O#4–Si#2.", "shares_of_its_kinetic_energy": {"Si#2": 0.43, "O#4": 0.38, "O#5": 0.11, "O#6": 0.04}, "moves_for_a_longest_of_1": {"Si#2": "0.39 0.20 0.67", "O#4": "-0.55 -0.56 -0.63", "O#5": "-0.33 0.28 -0.32", "O#6": "0.17 -0.17 -0.22", "O#9": "-0.05 0.01 -0.05"}, "changes_of_bonds_with_those_moves": {"Si#2–O#5": -1.05, "Si#2–O#4": 1.76, "Si#2–O#6": -0.59, "O#1–Si#2": 0.13}, "direction_of_Si#2's_move": "20° from a ⟨110⟩ direction", "isotopes_in_r²SCAN": [{"change": "³⁰Si in place of ²⁸Si at Si#2", "wavenumber_cm⁻¹": 872, "shift_cm⁻¹": -12.7}, {"change": "¹⁸O in place of ¹⁶O at O#4", "wavenumber_cm⁻¹": 869, "shift_cm⁻¹": -15.7}], "by_method_cm⁻¹": {"r²SCAN": 884, "HSE06": 893, "PBEsol": 852, "RPBE": 862}, "methods'_range_as_%_of_their_mean": 4.6}, {"r²SCAN_wavenumber_cm⁻¹": 865, "degeneracy": 1, "lies": "40% above the host's phonon bands", "shares_of_its_kinetic_energy": {"O#6": 0.37, "Si#2": 0.36, "O#5": 0.12, "O#3": 0.07, "O#1": 0.06}, "moves_for_a_longest_of_1": {"O#1": "-0.29 0.02 0.26", "Si#2": "0.53 -0.52 -0.11", "O#3": "0.33 -0.05 -0.30", "O#4": "-0.01 0.05 0.02", "O#5": "-0.34 0.32 -0.30", "O#6": "-0.62 0.52 0.59", "O#9": "0.02 0.01 -0.06", "O#10": "-0.03 0.04 0.00"}, "changes_of_bonds_with_those_moves": {"Si#2–O#5": -1.09, "Si#2–O#6": 1.67, "O#1–O#3": 0.83, "O#1–Y#7": 0.14, "O#1–Y#8": 0.2}, "direction_of_Si#2's_move": "9° from a ⟨110⟩ direction", "isotopes_in_r²SCAN": [{"change": "³⁰Si in place of ²⁸Si at Si#2", "wavenumber_cm⁻¹": 855, "shift_cm⁻¹": -10.5}, {"change": "¹⁸O in place of ¹⁶O at O#1", "wavenumber_cm⁻¹": 861, "shift_cm⁻¹": -3.8}, {"change": "¹⁸O in place of ¹⁶O at O#6", "wavenumber_cm⁻¹": 850, "shift_cm⁻¹": -15.4}], "by_method_cm⁻¹": {"r²SCAN": 865, "HSE06": 881, "PBEsol": 835, "RPBE": 835}, "methods'_range_as_%_of_their_mean": 5.4}, {"r²SCAN_wavenumber_cm⁻¹": 807, "degeneracy": 1, "lies": "30% above the host's phonon bands", "shares_of_its_kinetic_energy": {"O#5": 0.33, "O#4": 0.28, "O#6": 0.24, "Si#2": 0.13}, "moves_for_a_longest_of_1": {"O#1": "0.09 0.01 -0.06", "Si#2": "0.11 0.38 -0.27", "O#3": "-0.04 0.02 0.03", "O#4": "-0.50 -0.55 -0.54", "O#5": "0.59 -0.58 0.56", "O#6": "-0.52 0.40 0.53", "O#9": "0.03 -0.07 0.02", "O#10": "0.03 -0.02 0.08"}, "changes_of_bonds_with_those_moves": {"Si#2–O#5": 1.3, "Si#2–O#4": 1.01, "Si#2–O#6": 0.85, "O#1–Si#2": -0.41, "O#1–O#3": -0.16}, "isotopes_in_r²SCAN": [{"change": "³⁰Si in place of ²⁸Si at Si#2", "wavenumber_cm⁻¹": 803, "shift_cm⁻¹": -3.5}]}, {"r²SCAN_wavenumber_cm⁻¹": 641, "degeneracy": 1, "lies": "3% above the host's phonon bands, but so near them that the longest longitudinal optical waves, which the cell lacks, may reach it", "shares_of_its_kinetic_energy": {"O#1": 0.15, "Si#2": 0.14, "O#10": 0.14, "O#9": 0.08, "O#3": 0.07, "O#5": 0.06}, "moves_for_a_longest_of_1": {"O#1": "0.01 0.98 -0.19", "Si#2": "-0.43 -0.51 0.30", "O#3": "0.55 -0.29 -0.28", "O#4": "-0.07 -0.05 -0.34", "O#5": "0.51 -0.26 0.27", "O#6": "0.01 0.29 -0.09", "Y#7": "-0.05 0.02 -0.02", "Y#8": "0.00 0.00 0.09", "O#9": "0.02 0.42 -0.63", "O#10": "0.27 0.42 -0.82"}, "changes_of_bonds_with_those_moves": {"Si#2–O#5": 0.39, "O#1–Si#2": 1.58, "O#1–O#3": 0.4, "O#1–Y#7": -0.76, "O#1–Y#8": -0.44}, "isotopes_in_r²SCAN": [{"change": "³⁰Si in place of ²⁸Si at Si#2", "wavenumber_cm⁻¹": 638, "shift_cm⁻¹": -2.7}, {"change": "¹⁸O in place of ¹⁶O at O#1", "wavenumber_cm⁻¹": 636, "shift_cm⁻¹": -4.3}]}], "light_atoms_in_r²SCAN": [{"atom": "Si#2", "neighbours_Å": {"O#5": 1.645, "O#4": 1.645, "O#6": 1.65, "O#1": 1.748}, "principal_axes": [{"axis": "-0.66 0.43 -0.62", "force_constant_eV/Å²": 43.5, "own_wavenumber_cm⁻¹": 650, "quartiles_cm⁻¹": [220, 580, 880]}, {"axis": "0.05 -0.79 -0.61", "force_constant_eV/Å²": 40.8, "own_wavenumber_cm⁻¹": 629, "quartiles_cm⁻¹": [240, 490, 870]}, {"axis": "0.75 0.43 -0.50", "force_constant_eV/Å²": 27.6, "own_wavenumber_cm⁻¹": 518, "quartiles_cm⁻¹": [280, 490, 620]}]}, {"atom": "O#1", "neighbours_Å": {"O#3": 1.469, "Si#2": 1.748, "Y#7": 2.616, "Y#8": 2.819}, "principal_axes": [{"axis": "-0.61 -0.36 0.70", "force_constant_eV/Å²": 31.8, "own_wavenumber_cm⁻¹": 735, "quartiles_cm⁻¹": [310, 870, 950]}, {"axis": "-0.37 0.92 0.15", "force_constant_eV/Å²": 12.5, "own_wavenumber_cm⁻¹": 460, "quartiles_cm⁻¹": [290, 430, 580]}, {"axis": "-0.70 -0.17 -0.69", "force_constant_eV/Å²": 4.0, "own_wavenumber_cm⁻¹": 261, "quartiles_cm⁻¹": [170, 200, 300]}]}], "bonds_by_method_Å": {"mean from Si#2 to O#5, O#4 and O#6": {"r²SCAN": 1.647, "HSE06": 1.644, "PBEsol": 1.661, "RPBE": 1.66}, "O#1–O#3": {"r²SCAN": 1.469, "HSE06": 1.436, "PBEsol": 1.463, "RPBE": 1.483}}, "host_crystal": {"primitive_cell_Å": ["5.3045 5.3045 5.3045", "5.3045 -5.3045 -5.3045", "-5.3045 5.3045 -5.3045"], "supercell_matrices": {"80 sites": [[1, 0, 1], [0, 1, 1], [-1, -1, 0]]}}, "run_times": ["r²SCAN relaxation, force constants and local modes, in VASP, in the small cell (81 atoms): 3,752 s on 16 vCPUs (Intel Xeon).", "HSE06 relaxation and displacements, in VASP, in the small cell (81 atoms): 9,739 s on 32 vCPUs (AMD EPYC).", "PBEsol relaxation and displacements, in VASP, in the small cell (81 atoms): 790 s on 16 vCPUs (AMD EPYC).", "RPBE relaxation and displacements, in VASP, in the small cell (81 atoms): 602 s on 16 vCPUs (AMD EPYC).", "r²SCAN single point at another spin, in VASP, in the small cell (81 atoms): 293 s on 16 vCPUs (AMD EPYC)."]}